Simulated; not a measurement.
{"series": "The cleavage of B2 RuAl on (1 1 0), with guests between sites, 1 in 4 cells", "what_changes": "the guest", "about": "These values are gathered from the members' own records, and the series may have further members that aren't given here. A pair of members is compared in the methods that have both. The methods disagree on it if two put it in opposite orders, each by more than any stated margin, and it's otherwise too close to tell if one is within that margin. Signs are counted likewise. A percentage is null where the mean size is within the margin. Agreement between methods doesn't show that they're right.", "quantities": [{"quantity": "the change in the relaxed work of separation, in eV for each guest", "methods_and_checks": ["The work of separation is the energy to part the crystal at a cut, per unit area, and so is the sum of the two new faces' energies. The rigid one moves the two sides apart with no atom relaxed, and the traction is its slope with the opening. The relaxed work's change for each guest is the guest's energy on the new face less that in the crystal, which is the segregation energy in Rice and Wang's theory of embrittlement. A negative one weakens the crystal. The number of guests is fixed, as in a fast fracture, and every cell is neutral. r²SCAN relaxed a member in VASP 6.6.1 (a patched build), and any other functional is a single point on its structures, strained to its own lattice but for HSE06 and r²SCAN+rVV10. Values of this sort haven't been checked against measurements."], "members": [{"member": "H", "note": "From either of two starts, a single point for PBEsol's value kept under half the moments of the state that it repeats, so it may be another magnetic state's. From either of two starts, a single point for RPBE's value kept under half the moments of the state that it repeats, so it may be another magnetic state's. r²SCAN gave the host's atoms at the faces moments of up to 0.42 μB, though the crystal isn't a magnet. It tends to overstate metals' magnetism.", "r2SCAN": -1.12, "PBEsol": -1.07, "RPBE": -1.05, "r2SCAN+rVV10": -1.11}, {"member": "B", "note": "From either of two starts, a single point for PBEsol's value kept under half the moments of the state that it repeats, so it may be another magnetic state's. From either of two starts, a single point for RPBE's value kept under half the moments of the state that it repeats, so it may be another magnetic state's. r²SCAN gave the host's atoms at the faces moments of up to 0.6 μB, though the crystal isn't a magnet. It tends to overstate metals' magnetism. ", "r2SCAN": -1.01, "PBEsol": -0.99, "RPBE": -0.9, "r2SCAN+rVV10": -1.02}, {"member": "C", "note": "From either of two starts, a single point for PBEsol's value kept under half the moments of the state that it repeats, so it may be another magnetic state's. From either of two starts, a single point for RPBE's value kept under half the moments of the state that it repeats, so it may be another magnetic state's. r²SCAN gave the host's atoms at the faces moments of up to 0.64 μB, though the crystal isn't a magnet. It tends to overstate metals' magnetism.", "r2SCAN": -0.98, "PBEsol": -0.92, "RPBE": -0.99, "r2SCAN+rVV10": -0.95}, {"member": "O", "note": "From either of two starts, a single point for PBEsol's value kept under half the moments of the state that it repeats, so it may be another magnetic state's. From either of two starts, a single point for RPBE's value kept under half the moments of the state that it repeats, so it may be another magnetic state's. r²SCAN gave the host's atoms at the faces moments of up to 0.49 μB, though the crystal isn't a magnet. It tends to overstate metals' magnetism.", "r2SCAN": -2.16, "PBEsol": -2.32, "RPBE": -2.39, "r2SCAN+rVV10": -2.13}], "agreement": {"margin": 0.03, "all methods": {"on_each_member's_sign": {"agree": 4, "disagree": 0}, "on_each_pair's_order": {"agree": 5, "disagree": 1}}, "PBEsol against r2SCAN": {"on_each_member's_sign": {"agree": 4, "disagree": 0}, "on_each_pair's_order": {"agree": 5, "disagree": 0, "too_close_to_tell": 1}, "mean_difference": -0.0075, "mean_absolute_difference_as_percent_of_the_mean_size": 5.5, "mean_absolute_difference_in_changes_between_members_as_percent_of_their_mean_size": 18.9}, "RPBE against r2SCAN": {"on_each_member's_sign": {"agree": 4, "disagree": 0}, "on_each_pair's_order": {"agree": 5, "disagree": 0, "too_close_to_tell": 1}, "mean_difference": -0.015, "mean_absolute_difference_as_percent_of_the_mean_size": 8.0, "mean_absolute_difference_in_changes_between_members_as_percent_of_their_mean_size": 30.1}, "r2SCAN+rVV10 against r2SCAN": {"on_each_member's_sign": {"agree": 4, "disagree": 0}, "on_each_pair's_order": {"agree": 5, "disagree": 0, "too_close_to_tell": 1}, "mean_difference": 0.015, "mean_absolute_difference_as_percent_of_the_mean_size": 1.5, "mean_absolute_difference_in_changes_between_members_as_percent_of_their_mean_size": 3.8}}}, {"quantity": "the change in the peak of the rigid traction, in per cent", "methods_and_checks": ["The work of separation is the energy to part the crystal at a cut, per unit area, and so is the sum of the two new faces' energies. The rigid one moves the two sides apart with no atom relaxed, and the traction is its slope with the opening. The relaxed work's change for each guest is the guest's energy on the new face less that in the crystal, which is the segregation energy in Rice and Wang's theory of embrittlement. A negative one weakens the crystal. The number of guests is fixed, as in a fast fracture, and every cell is neutral. r²SCAN relaxed a member in VASP 6.6.1 (a patched build), and any other functional is a single point on its structures, strained to its own lattice but for HSE06 and r²SCAN+rVV10. Values of this sort haven't been checked against measurements."], "members": [{"member": "H", "note": "From either of two starts, a single point for PBEsol's value kept under half the moments of the state that it repeats, so it may be another magnetic state's. From either of two starts, a single point for RPBE's value kept under half the moments of the state that it repeats, so it may be another magnetic state's. r²SCAN gave the host's atoms at the faces moments of up to 0.42 μB, though the crystal isn't a magnet. It tends to overstate metals' magnetism.", "r2SCAN": -1.2, "PBEsol": -1.0, "RPBE": -1.4, "r2SCAN+rVV10": -1.2}, {"member": "B", "note": "From either of two starts, a single point for PBEsol's value kept under half the moments of the state that it repeats, so it may be another magnetic state's. From either of two starts, a single point for RPBE's value kept under half the moments of the state that it repeats, so it may be another magnetic state's. r²SCAN gave the host's atoms at the faces moments of up to 0.6 μB, though the crystal isn't a magnet. It tends to overstate metals' magnetism. ", "r2SCAN": 3.8, "PBEsol": 5.4, "RPBE": 5.6, "r2SCAN+rVV10": 3.7}, {"member": "C", "note": "From either of two starts, a single point for PBEsol's value kept under half the moments of the state that it repeats, so it may be another magnetic state's. From either of two starts, a single point for RPBE's value kept under half the moments of the state that it repeats, so it may be another magnetic state's. r²SCAN gave the host's atoms at the faces moments of up to 0.64 μB, though the crystal isn't a magnet. It tends to overstate metals' magnetism.", "r2SCAN": 8.2, "PBEsol": 10.1, "RPBE": 9.7, "r2SCAN+rVV10": 8.1}, {"member": "O", "note": "From either of two starts, a single point for PBEsol's value kept under half the moments of the state that it repeats, so it may be another magnetic state's. From either of two starts, a single point for RPBE's value kept under half the moments of the state that it repeats, so it may be another magnetic state's. r²SCAN gave the host's atoms at the faces moments of up to 0.49 μB, though the crystal isn't a magnet. It tends to overstate metals' magnetism.", "r2SCAN": -3.9, "PBEsol": -3.1, "RPBE": -5.2, "r2SCAN+rVV10": -3.4}], "agreement": {"margin": 1.0, "all methods": {"on_each_member's_sign": {"agree": 3, "disagree": 0, "too_close_to_tell": 1}, "on_each_pair's_order": {"agree": 6, "disagree": 0}}, "PBEsol against r2SCAN": {"on_each_member's_sign": {"agree": 3, "disagree": 0, "too_close_to_tell": 1}, "on_each_pair's_order": {"agree": 6, "disagree": 0}, "mean_difference": 1.13, "mean_absolute_difference_as_percent_of_the_mean_size": 26.3, "mean_absolute_difference_in_changes_between_members_as_percent_of_their_mean_size": 14.3}, "RPBE against r2SCAN": {"on_each_member's_sign": {"agree": 4, "disagree": 0}, "on_each_pair's_order": {"agree": 6, "disagree": 0}, "mean_difference": 0.45, "mean_absolute_difference_as_percent_of_the_mean_size": 28.1, "mean_absolute_difference_in_changes_between_members_as_percent_of_their_mean_size": 26.6}, "r2SCAN+rVV10 against r2SCAN": {"on_each_member's_sign": {"agree": 4, "disagree": 0}, "on_each_pair's_order": {"agree": 6, "disagree": 0}, "mean_difference": 0.075, "mean_absolute_difference_as_percent_of_the_mean_size": 4.1, "mean_absolute_difference_in_changes_between_members_as_percent_of_their_mean_size": 4.6}}}]}